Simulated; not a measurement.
{"material": "P-42₁m BaSe₃(001) on Fm-3m CsH(100)", "family": "junctions of semiconductors and insulators", "design": {"substrate": "CsH", "film": "BaSe3", "fit": 1}, "method": "One abrupt interface between two stoichiometric slabs in vacuum, at 0 K, with the film strained to the substrate. Indices are on the axes of each space group's standard setting. Each crystal was relaxed beforehand in r²SCAN+rVV10 in VASP. The learned potential PET-MAD ranked its faces and endings, and with D3 chose the arrangement, and but for magnetic metals and some other magnets set the film's thinning and inner displacements and each slab's far face, which DFT holds as they are. r²SCAN+rVV10 in our DFT code (PAW, 480 eV, dipole correction) relaxed up to 6 Å on each side of the interface, and the same atoms of each slab alone, for up to three pairs of endings. The values are those of the pair with the highest work of separation less the cost of its two cuts, which is the potential's less what the bare slabs gain in DFT. Band edges are those of the unstrained bulk crystals in HSE06, plus any spin–orbit shift from r²SCAN in VASP, lined up by the atoms' potentials in each slab's middle, and followed to the interface along any field there.", "check_against_measurements": {"summary": "The valence offsets were compared with published measurements on 103 pairs, whatever face was measured, and the conduction offsets on 40, many of them derived from measured gaps. They were 0.91 and 0.93 eV off (root mean square). Half of the valence offsets were within 0.38 eV, but 19 missed by over 1 eV, and the worst by 3.9 eV. Sorted afterwards, those with a face that is said to be made neutral by a partly filled plane, or with a warning of a field, did no better than predicting no change, and those with a gap of over 6 eV were about 1.2 eV off. The work and the dipole are unchecked. About a fifth of the library was added after this comparison: most of its magnets, ordered alloys and semimetals, every crystal of over 24 atoms, and those with Pr, Nd or a noble gas.", "properties": {"valence offset": {"bar": "missed, with a mean error in a change of 0.92 eV, against a bar of 0.35 and 1.76 for predicting no change", "least_change_taken_as_resolved": "0.95 eV"}, "conduction offset": {"bar": "missed, with a mean error in a change of 0.70 eV, against a bar of 0.35 and 1.42 for predicting no change", "least_change_taken_as_resolved": "0.95 eV"}}}, "known_limit": "Our DFT code often warns that a k-mesh, which is shifted off Γ, lacks the crystal's symmetry. For 107 bulk crystals with that warning, the HSE06 gaps were within 0.1 eV of VASP's. Its effect on the slabs is untested.", "warnings": ["Nothing tests how far the two crystals would react in time, or whether this interface could be grown. Other faces, endings or oxygen contents can give very different values."], "caution": "Some of these results are doubtful; see the notes after them.", "substrate": {"formula": "CsH", "space_group": "Fm-3m", "lattice_lengths_A": [6.315, 6.315, 6.315], "face": "(100)", "cells_in_the_ending": 1, "outer_planes_before_relaxing": "CsH, CsH at 3.2 Å", "on_the_relaxed_bare_face": "each element's outermost atom lies at a depth of 0.0 Å for Cs and 0.1 Å for H", "hse06_gap_eV": 3.22, "r2scan_rvv10_gap_without_spin_orbit_coupling_eV": 2.56, "spin_orbit_coupling_included": true, "bare_ionisation_energy_eV": 3.58, "bare_electron_affinity_eV": 0.36}, "film": {"formula": "BaSe3", "space_group": "P-42_1m", "lattice_lengths_A": [7.308, 7.308, 4.229], "face": "(001)", "cells_in_the_ending": 1, "outer_planes_before_relaxing": "Se₂, Se at 1.3 Å, Ba₂ at 2.1 Å, Se at 2.8 Å (the cut goes through a plane of Se₄, and leaves it partly filled, with Se₂)", "on_the_relaxed_bare_face": "each element's outermost atom lies at a depth of 0.0 Å for Se and 2.0 Å for Ba", "note": "The lattice lengths are the unstrained crystal's, and the bare levels the strained film's.", "hse06_gap_eV": 1.86, "r2scan_rvv10_gap_without_spin_orbit_coupling_eV": 1.33, "spin_orbit_coupling_included": true, "bare_ionisation_energy_eV": 6.49, "bare_electron_affinity_eV": 4.64}, "fit": "2 cells of BaSe₃(001) on 5 of CsH(100), with [110] along [01-3], in 99.7 Å² and 156 atoms; the film is strained by −3.4% and −3.4% in the plane and +2.9% along its normal", "values": {"valence_offset_eV": -0.76, "conduction_offset_eV": -2.12, "work_of_separation_J_per_m2": 0.58, "shortest_distance_across_A": 1.48, "interface_dipole_eV": 2.16, "alignment": "staggered (type II), with the lower conduction edge in BaSe₃ and the higher valence edge in CsH"}, "standard_errors": {}, "definitions": {"valence_offset_eV": "The film's valence edge less the substrate's.", "conduction_offset_eV": "The film's conduction edge less the substrate's.", "work_of_separation_J_per_m2": "The energy to part the interface into two relaxed slabs, with the film still strained.", "shortest_distance_across_A": "The shortest distance between an atom of the substrate and one of the film.", "interface_dipole_eV": "How far joining raises the film's levels against the substrate's, from where a common vacuum level puts them."}, "search": ["the learned potential PET-MAD, with D3's dispersion, relaxed 32 placings, and has a work of separation of 0.40 J/m² for this one", "CsH ends, before relaxing and in one cell of its face, in CsH, CsH at 3.2 Å", "BaSe₃ ends, before relaxing and in one cell of its face, in Se₂, Se at 1.3 Å, Ba₂ at 2.1 Å, Se at 2.8 Å (the cut goes through a plane of Se₄, and leaves it partly filled, with Se₂)"], "other_endings": [], "bonding": "shortest distance across 1.48 Å (Se–H, the film's atom first); contacts within 1.17 times their covalent radii and 0.7 Å of both atoms' shortest: Se–H 1.0 per nm² at 1.48 Å, Se–Cs 6.0 per nm² at 3.46–4.01 Å", "structure": {"cell_A": [[4.465, 8.93, 0.0], [-8.93, 4.465, 0.0], [0.0, 0.0, 60.48]], "symbols": "Cs H Cs H Cs H Cs H Cs H Cs H Cs H Cs H Cs H Cs H Cs H Cs H Cs H Cs H Cs H Cs H Cs H Cs H Cs H Cs H Cs H Cs H Cs H Cs H Cs H Cs H Cs H Cs H Cs H Cs H Se Se Se Ba Ba Se Se Se Se Se Se Ba Ba Se Se Se Se Se Se Ba Ba Se Se Se Se Se Se Ba Ba Se Se Se Se Se Se Ba Ba Se Se Se Se Se Se Ba Ba Se Se Se Se Se Se Ba Ba Se Se Se Se Se Se Ba Ba Se Se Se Se Se Se Ba Ba Se Se Se Se Se Se Ba Ba Se Se Se Se Se Se Ba Ba Se Se Se Se Se Se Ba Ba Se Se Se", "substrate_atoms": 60, "positions_from_the_learned_potential_A": [[-2.23, 6.7, 7.74], [-4.47, 8.92, 7.8], [-4.45, 4.47, 10.89], [-2.24, 6.7, 10.88], [-2.23, 6.7, 14.06], [-4.47, 4.47, 14.06], [-4.47, 4.47, 17.21], [-2.23, 6.7, 17.21], [-2.25, 6.79, 20.55], [-4.48, 4.47, 20.34], [-4.46, 4.47, 23.7], [-2.29, 6.89, 23.5], [-2.23, 11.16, 7.74], [4.46, 8.92, 7.8], [-4.45, 8.94, 10.89], [-2.24, 11.16, 10.88], [-2.23, 11.16, 14.06], [-4.47, 8.93, 14.06], [-4.47, 8.93, 17.21], [-2.23, 11.16, 17.21], [-2.24, 11.1, 20.56], [-4.49, 8.95, 20.23], [-4.64, 8.96, 24.2], [-2.21, 10.99, 23.52], [-6.7, 6.7, 7.74], [-0.01, 4.46, 7.8], [-8.92, 4.47, 10.89], [-6.71, 6.7, 10.88], [-6.7, 6.7, 14.06], [0.0, 0.0, 14.06], [0.0, 0.0, 17.21], [-6.7, 6.7, 17.21], [-6.68, 6.76, 20.47], [-8.9, 4.47, 20.33], [-8.8, 4.41, 23.67], [-6.75, 6.77, 23.4], [2.23, 6.7, 7.74], [-0.01, 8.92, 7.8], [0.01, 4.47, 10.89], [2.22, 6.7, 10.88], [2.23, 6.7, 14.06], [0.0, 4.47, 14.06], [0.0, 4.47, 17.21], [2.23, 6.7, 17.21], [2.23, 6.71, 20.41], [-0.07, 4.49, 20.31], [-0.12, 4.54, 23.62], [2.23, 6.71, 23.27], [-2.23, 2.23, 7.74], [-4.47, 4.46, 7.8], [0.01, 8.94, 10.89], [-2.24, 2.23, 10.88], [-2.23, 2.23, 14.06], [0.0, 8.93, 14.06], [0.0, 8.93, 17.21], [-2.23, 2.23, 17.21], [-2.25, 2.2, 20.5], [0.0, 8.94, 20.25], [0.13, 8.91, 24.16], [-2.17, 2.19, 23.44], [-0.58, 8.05, 52.74], [-1.8, 3.08, 52.74], [-2.3, 8.91, 51.37], [-5.66, 7.8, 50.72], [-1.19, 5.57, 50.72], [-4.54, 4.45, 49.85], [-3.65, 6.23, 48.59], [1.26, 4.89, 48.59], [-0.54, 8.03, 48.42], [-1.84, 3.1, 48.42], [-2.3, 8.92, 47.1], [-5.65, 7.8, 46.34], [-1.19, 5.57, 46.34], [-4.54, 4.45, 45.58], [-3.65, 6.19, 44.25], [1.27, 4.93, 44.25], [-0.56, 8.03, 44.09], [-1.82, 3.11, 44.08], [-2.3, 8.92, 42.75], [-5.65, 7.8, 41.99], [-1.19, 5.57, 41.99], [-4.54, 4.45, 41.23], [-3.65, 6.19, 39.89], [1.27, 4.93, 39.89], [-0.56, 8.03, 39.73], [-1.82, 3.11, 39.73], [-2.3, 8.92, 38.39], [-5.65, 7.8, 37.64], [-1.19, 5.57, 37.64], [-4.54, 4.45, 36.88], [-3.65, 6.19, 35.54], [1.27, 4.93, 35.54], [-0.56, 8.03, 35.38], [-1.82, 3.11, 35.38], [-2.3, 8.92, 34.04], [-5.65, 7.8, 33.29], [-1.19, 5.57, 33.29], [-4.54, 4.45, 32.5], [-3.63, 6.22, 31.18], [1.29, 4.9, 31.17], [-0.52, 8.02, 30.99], [-1.86, 3.11, 31.01], [-2.3, 8.92, 29.71], [-5.59, 7.75, 28.97], [-1.14, 5.55, 28.94], [-4.55, 4.46, 28.22], [-3.58, 6.16, 26.83], [1.38, 4.87, 26.88], [-7.27, 5.81, 52.74], [-4.03, 9.78, 52.74], [-0.07, 2.22, 51.37], [1.04, 10.03, 50.72], [-3.42, 12.26, 50.72], [2.15, 6.68, 49.85], [3.05, 8.46, 48.59], [-0.97, 11.59, 48.59], [-7.23, 5.8, 48.42], [-4.08, 9.8, 48.42], [-0.07, 2.22, 47.1], [1.05, 10.03, 46.34], [-3.42, 12.26, 46.34], [2.16, 6.68, 45.58], [3.05, 8.42, 44.25], [-0.96, 11.63, 44.25], [-7.26, 5.79, 44.09], [-4.05, 9.8, 44.08], [-0.07, 2.22, 42.75], [1.05, 10.03, 41.99], [-3.42, 12.26, 41.99], [2.16, 6.68, 41.23], [3.05, 8.42, 39.89], [-0.96, 11.63, 39.89], [-7.26, 5.79, 39.73], [-4.05, 9.8, 39.73], [-0.07, 2.22, 38.39], [1.05, 10.03, 37.64], [-3.42, 12.26, 37.64], [2.16, 6.68, 36.88], [3.05, 8.42, 35.54], [-0.96, 11.63, 35.54], [-7.26, 5.79, 35.38], [-4.05, 9.8, 35.38], [-0.07, 2.22, 34.04], [1.05, 10.03, 33.29], [-3.42, 12.26, 33.29], [2.16, 6.68, 32.48], [3.02, 8.47, 31.16], [-0.98, 11.62, 31.18], [-7.21, 5.79, 31.02], [-4.08, 9.82, 31.0], [-0.06, 2.22, 29.74], [0.97, 10.1, 28.96], [-3.47, 12.3, 28.94], [2.16, 6.68, 28.24], [2.93, 8.5, 26.89], [-5.51, 2.77, 26.8]], "relaxed_positions_A": [[-2.23, 6.7, 7.74], [-4.47, 8.92, 7.8], [-4.45, 4.47, 10.89], [-2.24, 6.7, 10.88], [-2.23, 6.7, 14.06], [-4.47, 4.47, 14.06], [-4.47, 4.47, 17.21], [-2.23, 6.7, 17.21], [-2.27, 6.71, 20.41], [-4.51, 4.41, 20.47], [-4.37, 4.45, 23.73], [-2.26, 6.87, 23.43], [-2.23, 11.16, 7.74], [4.46, 8.92, 7.8], [-4.45, 8.94, 10.89], [-2.24, 11.16, 10.88], [-2.23, 11.16, 14.06], [-4.47, 8.93, 14.06], [-4.47, 8.93, 17.21], [-2.23, 11.16, 17.21], [-2.24, 11.12, 20.27], [-4.45, 8.97, 20.43], [-4.78, 8.75, 23.9], [-2.37, 9.57, 26.0], [-6.7, 6.7, 7.74], [-0.01, 4.46, 7.8], [-8.92, 4.47, 10.89], [-6.71, 6.7, 10.88], [-6.7, 6.7, 14.06], [0.0, 0.0, 14.06], [0.0, 0.0, 17.21], [-6.7, 6.7, 17.21], [-6.68, 6.74, 20.39], [-8.87, 4.42, 20.39], [-8.97, 4.45, 23.52], [-6.8, 6.58, 23.44], [2.23, 6.7, 7.74], [-0.01, 8.92, 7.8], [0.01, 4.47, 10.89], [2.22, 6.7, 10.88], [2.23, 6.7, 14.06], [0.0, 4.47, 14.06], [0.0, 4.47, 17.21], [2.23, 6.7, 17.21], [2.2, 6.69, 20.3], [-0.04, 4.46, 20.38], [-0.1, 4.49, 23.52], [2.34, 6.59, 23.22], [-2.23, 2.23, 7.74], [-4.47, 4.46, 7.8], [0.01, 8.94, 10.89], [-2.24, 2.23, 10.88], [-2.23, 2.23, 14.06], [0.0, 8.93, 14.06], [0.0, 8.93, 17.21], [-2.23, 2.23, 17.21], [-2.22, 2.2, 20.39], [-0.03, 8.96, 20.47], [0.28, 8.63, 23.87], [-2.2, 2.16, 23.48], [-0.53, 8.2, 52.52], [-1.76, 3.23, 52.52], [-2.26, 9.07, 51.15], [-5.62, 7.95, 50.5], [-1.15, 5.72, 50.5], [-4.5, 4.6, 49.63], [-3.6, 6.38, 48.37], [1.31, 5.04, 48.37], [-0.5, 8.18, 48.2], [-1.8, 3.25, 48.19], [-2.26, 9.07, 46.88], [-5.61, 7.95, 46.12], [-1.15, 5.72, 46.12], [-4.5, 4.6, 45.36], [-3.61, 6.34, 44.02], [1.31, 5.08, 44.02], [-0.52, 8.18, 43.86], [-1.78, 3.26, 43.86], [-2.26, 9.07, 42.52], [-5.61, 7.95, 41.77], [-1.15, 5.72, 41.77], [-4.5, 4.6, 41.01], [-3.61, 6.34, 39.67], [1.31, 5.08, 39.67], [-0.52, 8.18, 39.51], [-1.78, 3.26, 39.51], [-2.26, 9.07, 38.17], [-5.61, 7.95, 37.42], [-1.15, 5.72, 37.42], [-4.5, 4.6, 36.66], [-3.61, 6.34, 35.32], [1.31, 5.08, 35.32], [-0.52, 8.18, 35.16], [-1.78, 3.26, 35.16], [-2.26, 9.07, 33.82], [-5.61, 7.95, 33.07], [-1.15, 5.72, 33.06], [-4.49, 4.61, 32.37], [-3.57, 6.4, 31.13], [1.34, 5.05, 30.94], [-0.48, 8.17, 30.77], [-1.84, 3.21, 30.77], [-2.24, 9.1, 29.5], [-5.41, 7.78, 28.68], [-1.22, 5.67, 28.71], [-4.44, 4.72, 27.96], [-3.42, 6.34, 26.47], [1.43, 5.0, 26.75], [-7.23, 5.97, 52.52], [-3.99, 9.93, 52.52], [-0.03, 2.37, 51.15], [1.08, 10.18, 50.5], [-3.38, 12.42, 50.5], [2.2, 6.83, 49.63], [3.09, 8.62, 48.37], [-0.93, 11.74, 48.37], [-7.19, 5.95, 48.2], [-4.03, 9.95, 48.19], [-0.03, 2.37, 46.88], [1.09, 10.18, 46.12], [-3.38, 12.42, 46.12], [2.2, 6.83, 45.36], [3.09, 8.58, 44.02], [-0.92, 11.78, 44.02], [-7.22, 5.94, 43.86], [-4.01, 9.96, 43.86], [-0.03, 2.37, 42.52], [1.09, 10.18, 41.77], [-3.38, 12.42, 41.77], [2.2, 6.83, 41.01], [3.09, 8.58, 39.67], [-0.92, 11.78, 39.67], [-7.22, 5.94, 39.51], [-4.01, 9.96, 39.51], [-0.03, 2.37, 38.17], [1.09, 10.18, 37.42], [-3.38, 12.42, 37.42], [2.2, 6.83, 36.66], [3.09, 8.58, 35.32], [-0.92, 11.78, 35.32], [-7.22, 5.94, 35.16], [-4.01, 9.96, 35.16], [-0.03, 2.37, 33.82], [1.09, 10.18, 33.07], [-3.38, 12.42, 33.06], [2.2, 6.82, 32.28], [3.04, 8.59, 30.93], [-0.93, 11.82, 30.98], [-7.18, 5.94, 30.77], [-4.04, 9.97, 30.77], [-0.04, 2.35, 29.49], [0.84, 10.35, 28.59], [-3.4, 12.43, 28.64], [2.17, 6.81, 28.11], [2.89, 8.62, 26.73], [-6.15, 1.93, 26.21]], "largest_force_eV_per_A": 0.071}, "notes_on_the_results": {"warnings": ["BaSe₃'s bare levels, and so the dipole, are those of its partly filled plane, and may be far from a real surface's. So may the line-up, where the crystals hardly bond.", "The joined cell has rearranged, moving an atom of H in CsH by 2.9 Å and an atom of Se in BaSe₃ by 1.3 Å, and another search could end elsewhere.", "The crystals have begun to react or mix, and the values include that. These atoms have lost at least half of their shortest bonds to their own crystal, and are bonded to the other: 1 H of CsH (from Cs to Se), 1 Se of BaSe₃ (from Se to Cs) and 1 Se of BaSe₃ (from Se to H)."]}, "run_times": ["structure search with the learned potential PET-MAD and D3 (156 atoms): 166 s on 16 vCPUs (Intel Xeon).", "r²SCAN+rVV10 potentials and edges of a bulk crystal in our DFT code, 2 runs (2 to 8 atoms): 3 to 6 s each on 16 vCPUs (AMD EPYC).", "HSE06 band edges of a bulk crystal in our DFT code, 2 runs (2 to 8 atoms): 4 to 23 s each on 16 vCPUs (AMD EPYC).", "r²SCAN+rVV10 relaxation of a slab in our DFT code, 3 runs (60 to 156 atoms): 35 to 1,543 s each on 16 vCPUs (AMD EPYC, Intel Xeon).", "r²SCAN+rVV10 single point of a slab in our DFT code, 3 runs (60 to 156 atoms): 13 to 141 s each on 16 vCPUs (AMD EPYC)."]}